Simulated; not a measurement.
{"formula": "Eu(NH3)2Cl2", "space_group": "C2/m", "property": "orbital make-up of the electronic states", "method": {"name": "r²SCAN+rVV10, with Löwdin's projections of the states", "program": "our DFT code", "known_error": "In our tests on 61 crystals, our DFT code and VASP agreed within 0.05 eV on a centre and 1 point on a share nine times in ten, but another choice of orbitals often changes a share by 10 to 60% of itself, and typically moves a centre by 0.1 eV, or by 0.3 for an early metal's d and 0.7 for a metal's p."}, "notes": ["Our DFT code projects the states on free atoms' orbitals, made orthogonal by Löwdin's method, and our own script averages over energy, so counts and shares are approximate.", "A shell's centre is the mean energy of the middle 80% of its filled states, over all its element's atoms, and its marks are the means around their 10% and 90% points. Its count includes its share of the bonds, so a formally empty shell has one too.", "Energies are from the valence-band top, and states are counted down to −12 eV. A shell may have gaps between its marks, so its centre is a mean and needn't be a level. Weight in a distant band can pull a mark far out, and the centre too.", "The shares of the highest filled and the lowest empty state are means over any states that are degenerate with them. Those within 0.3 eV can differ, since a flatter band nearby can outweigh that state.", "The d shell of Eu is wide enough to take in part of the neighbours' states, so its weight in the filled states can be too high.", "These states are calculated without spin–orbit coupling, which would split Eu 4f.", "The remaining notes are on the crystal's structure and ground state.", "r²SCAN can make the volume of a compound of divalent Eu 5% too small.", "r²SCAN puts europium's filled 4f states too high, so the real gap may be much wider than r²SCAN's.", "r²SCAN+rVV10 can choose the wrong magnetic order, or give one to a crystal that really has none."], "caution": "Some of these results are doubtful; see the notes after them.", "structure": {"cell": {"a": 12.987, "b": 4.271, "c": 5.964, "beta": 94.34}, "sites": [["Eu", "2a", 0, 0, 0], ["N", "4i", 0.1394, 0, 0.3446], ["H", "4i", 0.2119, 0, 0.2899], ["H", "8j", 0.135, 0.1886, 0.448], ["Cl", "4i", 0.3924, 0, 0.2002]], "relaxed_in": "r²SCAN+rVV10", "starting_structure": "a guess, made by putting other elements into another crystal's structure, and relaxing or resizing it with learned potentials"}, "values": {"filled_shells": {"Eu 5d": {"electrons_per_atom": 0.8, "centre_eV": -5.7, "lower_mark_eV": -7.3, "upper_mark_eV": -5.2}, "Eu 4f": {"electrons_per_atom": 7.0, "centre_eV": -0.1, "lower_mark_eV": -0.2, "upper_mark_eV": 0.0}, "N 2p": {"electrons_per_atom": 4.3, "centre_eV": -8.25, "lower_mark_eV": -10.1, "upper_mark_eV": -5.0}, "H 1s": {"electrons_per_atom": 0.5, "centre_eV": -9.89, "lower_mark_eV": -10.1, "upper_mark_eV": -8.9}, "Cl 3p": {"electrons_per_atom": 5.5, "centre_eV": -5.51, "lower_mark_eV": -6.2, "upper_mark_eV": -5.1}}, "shares_within_0.3_eV_of_the_valence_band_top_percent": {"Eu 4f": 99}, "shares_within_0.3_eV_of_the_conduction_band_bottom_percent": {"H 1s": 23, "Cl 3p": 1, "N 2p": 1, "Eu 5d": 1, "the rest": 74}, "shares_of_the_highest_filled_state_percent": {"Eu 4f": 98, "N 2p": 1, "Cl 3p": 1, "the rest": 1}, "shares_of_the_lowest_empty_state_percent": {"H 1s": 22, "the rest": 77}, "other_spins_edge_below_the_valence_band_top_eV": 4.69, "other_spins_edge_above_the_conduction_band_bottom_eV": 0.15, "top_and_bottom_have_opposite_spins": false}, "ground_state": {"method": "r²SCAN+rVV10", "program": "our DFT code", "energy_above_hull_meV_per_atom": 0, "magnetic_order": "ferromagnetic", "kind_of_order_is_decided_in_this_method": false}, "notes_on_the_results": {"notes": ["What a shell has below the lowest energy that is counted, as in the 2s bands of N, O and F, is left out, so its count can be short. That limit may run through a band here, so the marks and centres of N 2p and H 1s may depend on it.", "The rest of the states lies in shells that aren't named, such as most elements' outer s, or in no orbital, as between the atoms. At the conduction-band bottom it is so large that the named shells are a poor description. Most metals' empty p shells aren't projected on, so their neighbours' counts and shares take in part of that weight.", "The remaining notes are on the crystal's structure and ground state.", "The crystal's relaxation began in space group P-1 with 11 atoms in the primitive cell, and ended within 0.03 Å of the higher symmetry of space group C2/m.", "The magnetic order is undecided, since the lowest states are too close to rank with confidence.", "The gap depends on the order: in r²SCAN+rVV10 and on the same k-points, another state, with opposed spins and no net moment, has a gap that is 0.07 eV wider."]}, "run_times": {"this_property": ["Our DFT code, r²SCAN+rVV10 single point with density of states (11 atoms, 175 k-points, 1,260-point k-mesh for the density of states, spin-polarised): 85 s on 16 vCPUs (Intel Xeon)."]}}